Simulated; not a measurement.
{"material": "perovskite BaTiO₃ with 4 La for Ba and 4 Sc for Ti in 8 formula units, with its cations in a quasi-random order, stress-free", "wanted": "its energy against competing phases", "series": ["perovskite ATiO₃ with 4 La for A and 4 Sc for Ti in 8 formula units, with its cations in a quasi-random order, stress-free: A changes", "perovskite BaTiO₃ with 4 La for Ba and 4 M for Ti in 8 formula units, with its cations in a quasi-random order, stress-free: M changes", "perovskite BaTiO₃ with 4 La for Ba in 8 formula units, made neutral, with its cations in a quasi-random order, stress-free: what makes it neutral changes", "perovskite BaTiO₃ with n times 1 La for Ba and 1 Sc for Ti, with its cations in a quasi-random order, stress-free: the share changes", "perovskite BaTiO₃ with 4 M for Ba and 4 Sc for Ti in 8 formula units, with its cations in a quasi-random order, stress-free: M changes"], "method": "Plane-wave PAW DFT in VASP 6.6.1 (a patched build, r10), at 0 K and without spin, in a neutral periodic cell, Ba₄La₄Ti₄Sc₄O₂₄. It has a cutoff of 600 eV, mostly the GW potentials, a correction for Pulay stress, and 8 k-points, moved a quarter of a step off Γ. Its cations' order is the one in that cell whose pair correlations are nearest to a random alloy's. The learned potential PET-MAD searched for distortions from 34 shaken starts, and PBEsol relaxed its lowest 3 minima and went on from the lowest. As the cell repeats, its added La and Sc atoms form an endless network of sites under 4 Å apart. Each functional relaxed the atoms and the lattice itself, and went on downhill wherever a vibration at Γ was unstable, alone or with a strain, whose stiffness was taken from the learned potential. So only distortions with this cell's period were tried. Each other phase has its own search and relaxations, in a cell and on a k-mesh of its own. HSE06's energies are for the r²SCAN+rVV10 structures, as PBEsol's on a fine k-mesh plus the hybrid's change from it on a coarse one.", "definitions": "A formula unit is that of the undoped host, BaTiO₃, with its share of any added or missing atoms. Energies have no zero-point or thermal part, and no surfaces. A cell's framework is the bonds of the cations on Ti's sites, up to 1.3 times each one's mean length. The cell counts as its phase while it keeps most of the ideal framework's bonds, gains few others, and keeps roughly its shape, so it may be tilted, distorted, or rebuilt around a dopant. Coordinations are Hoppe's effective ones. Other compounds of these elements, which weren't tried, may lie lower.", "known_errors": ["These energies have no check against measurements for such oxides.", "In four cases, finer k-meshes moved these energies by up to 1.5 meV per formula unit (6% of that difference), and HSE06's by up to 4 meV (1% of that one).", "A doped cell is one arrangement, and not an average over them. So the arrangement, and the cell's shape, can decide the sign of a change, and of a trend with the share.", "The learned potential slightly favours polar forms. Of the first 135 cells that were searched again from another seed, two ended lower, by 1 and 4 meV per formula unit. "], "a_formula_unit_could_split_into": {"perovskite BaTiO₃": 0.5, "perovskite LaScO₃": 0.5}, "its energy over the compounds into which it could split, in meV per formula unit": {"r²SCAN+rVV10": 55.7, "PBEsol": 72.2, "LDA": 66.6, "HSE06": 61.9, "methods_agree_on_the_sign": "yes"}, "each_phase_in_r²SCAN+rVV10": {"perovskite": {"space_group": "Cc", "a_b_c_A": [4.011, 4.011, 4.038], "volume_per_formula_unit_A3": 64.97, "mean_bond_A_and_coordination": {"Ba": [2.837, 10.5], "La": [2.64, 8.9], "Ti": [1.952, 5.5], "Sc": [2.08, 5.9]}, "framework's_bonds": {"ideal": 48, "lost": 0, "new": 0}, "largest_shift_from_an_ideal_site_A": 0.46, "HSE06_gap_eV": 4.2}, "perovskite BaTiO₃": {"space_group": "R3m", "a_b_c_A": [4.005, 4.005, 4.007], "volume_per_formula_unit_A3": 64.27, "mean_bond_A_and_coordination": {"Ba": [2.829, 11.9], "Ti": [1.952, 5.1]}, "framework's_bonds": {"ideal": 24, "lost": 0, "new": 0}, "largest_shift_from_an_ideal_site_A": 0.19, "HSE06_gap_eV": 3.87}, "perovskite LaScO₃": {"space_group": "Pnma", "a_b_c_A": [4.045, 4.045, 4.036], "volume_per_formula_unit_A3": 66.01, "mean_bond_A_and_coordination": {"La": [2.518, 6.6], "Sc": [2.098, 6.0]}, "framework's_bonds": {"ideal": 24, "lost": 0, "new": 0}, "largest_shift_from_an_ideal_site_A": 0.58, "HSE06_gap_eV": 5.87}}, "run_times": ["a search with the learned potential PET-MAD, 3 runs (20 to 40 atoms): 70 to 242 s each on 16 vCPUs (AMD EPYC, Intel Xeon).", "PBEsol relaxation in VASP, 4 runs (40 atoms): 534 to 658 s each on 32 vCPUs (AMD EPYC, Intel Xeon).", "PBEsol forces on displaced atoms in VASP, 7 runs (40 atoms): 1,869 to 3,138 s each on 32 vCPUs (AMD EPYC, Intel Xeon).", "r²SCAN+rVV10 relaxation in VASP, 2 runs (40 atoms): 1,351 to 1,775 s each on 32 vCPUs (AMD EPYC).", "PBEsol permittivity and Born charges by perturbation theory in VASP, 2 runs (40 atoms): 3,279 to 3,672 s each on 32 vCPUs (AMD EPYC, Intel Xeon).", "r²SCAN+rVV10 forces on displaced atoms in VASP, 5 runs (40 atoms): 1,222 to 2,077 s each on 32 vCPUs (AMD EPYC, Intel Xeon).", "r²SCAN+rVV10 relaxation under constant forces in VASP, 3 runs (40 atoms): 1,073 to 1,980 s each on 32 vCPUs (AMD EPYC, Intel Xeon).", "r²SCAN+rVV10 levels on a fine mesh in VASP (40 atoms): 980 s on 32 vCPUs (Intel Xeon).", "PBEsol relaxation under constant forces in VASP, 2 runs (40 atoms): 635 to 752 s each on 32 vCPUs (AMD EPYC).", "PBEsol levels on a fine mesh in VASP, 2 runs (40 atoms): 502 to 883 s each on 32 vCPUs (AMD EPYC, Intel Xeon).", "LDA relaxation in VASP (40 atoms): 742 s on 32 vCPUs (AMD EPYC).", "LDA forces on displaced atoms in VASP, 3 runs (40 atoms): 458 to 2,096 s each on 32 vCPUs (AMD EPYC, Intel Xeon).", "LDA permittivity and Born charges by perturbation theory in VASP (40 atoms): 2,076 s on 32 vCPUs (AMD EPYC).", "LDA relaxation under constant forces in VASP, 3 runs (40 atoms): 228 to 1,235 s each on 32 vCPUs (AMD EPYC, Intel Xeon).", "LDA levels on a fine mesh in VASP (40 atoms): 576 s on 32 vCPUs (Intel Xeon).", "HSE06 single point in VASP, 3 runs (20 to 40 atoms): 379 to 1,126 s each on 32 vCPUs (AMD EPYC, Intel Xeon).", "dielectric-dependent hybrid single point in VASP (40 atoms): 993 s on 32 vCPUs (Intel Xeon).", "PBEsol relaxation in VASP, 6 runs (20 atoms): 166 to 726 s each on 16 vCPUs (AMD EPYC, Intel Xeon).", "PBEsol forces on displaced atoms in VASP, 4 runs (20 atoms): 767 to 1,097 s each on 16 vCPUs (AMD EPYC).", "r²SCAN+rVV10 relaxation in VASP, 2 runs (20 atoms): 628 to 643 s each on 16 vCPUs (AMD EPYC, Intel Xeon).", "PBEsol permittivity and Born charges by perturbation theory in VASP, 2 runs (20 atoms): 1,120 to 2,696 s each on 16 vCPUs (AMD EPYC, Intel Xeon).", "r²SCAN+rVV10 forces on displaced atoms in VASP, 4 runs (20 atoms): 716 to 1,093 s each on 16 vCPUs (AMD EPYC, Intel Xeon).", "LDA relaxation in VASP, 2 runs (20 atoms): 174 to 294 s each on 16 vCPUs (AMD EPYC, Intel Xeon).", "LDA forces on displaced atoms in VASP, 2 runs (20 atoms): 513 to 547 s each on 16 vCPUs (AMD EPYC).", "PBEsol levels on a fine mesh in VASP, 2 runs (20 atoms): 169 to 291 s each on 16 vCPUs (AMD EPYC)."]}